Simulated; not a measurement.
{"formula": "Mg3Pt2Ge2", "space_group": "Pbcm", "property": "plasma frequency and Fermi velocity", "method": {"name": "r²SCAN", "program": "The DFT code and BoltzTraP2 26.3.1", "known_error": "In our tests on 28 metals, its plasma frequencies missed the measured ones by 13% in the median and were mostly too high, most of all in the magnets Fe and FeSn, at 1.7 and 2.6 times the measured."}, "notes": ["BoltzTraP2 interpolated the bands from 532 irreducible k-points. The sums over the Fermi surface are at 300 K, without spin–orbit coupling. The plasma frequency is Drude's, unscreened. All electrons are taken to have one mean free path λ, which isn't calculated. Correlations that make electrons heavier are left out."], "values": {"plasma_frequency_eV": 3.06, "rms_fermi_velocity_1e5_m_per_s": 5.31, "resistivity_times_mean_free_path_1e-16_ohm_m2": 29.8, "lowest_plasma_frequency_eV": 2.37, "highest_plasma_frequency_eV": 3.95, "resistivity_times_mean_free_path_along_best_axis_1e-16_ohm_m2": 18.7, "resistivity_times_mean_free_path_along_worst_axis_1e-16_ohm_m2": 46.9}, "structure": {"cell": {"a": 5.228, "b": 7.399, "c": 12.895}, "sites": [["Mg", "4d", 0.1179, 0.2498, 0.25], ["Mg", "8e", 0.3596, 0.6109, 0.598], ["Pt", "8e", 0.1373, 0.544, 0.095], ["Ge", "4c", 0.1679, 0.25, 0], ["Ge", "4d", 0.3984, 0.5975, 0.25]], "relaxed_in": "r²SCAN", "starting_structure": "a guess, made by putting other elements into another crystal's structure, and relaxing or resizing it with learned potentials"}, "ground_state": {"method": "r²SCAN", "program": "dft", "energy_above_hull_meV_per_atom": 0, "magnetic_order": "none"}, "notes_on_the_results": {"notes": ["The plasma frequency is 3.95 eV along b, 2.62 along a and 2.37 along c, with a root mean square of 3.06. On their own k-mesh, these sums have 0.23 states per eV and atom at the Fermi level.", "The resistivity times λ is 18.7 × 10⁻¹⁶ Ω m² along b, 38.9 along a and 46.9 along c, with a harmonic mean of 29.8."]}, "run_times": {"this_property": ["r²SCAN single point with band energies, 7 runs (28 atoms, 108 k-points): from 38 s (bands at 36 k-points) to 3.2 min (bands at 320 k-points) on 16 vCPUs (Intel Xeon), summing to 14 min.", "BoltzTraP2, band interpolation and Boltzmann transport, 4 runs (28 atoms, 8 bands): from 3 s (36 irreducible k-points) to 4 s (532 irreducible k-points) on 4 vCPUs (Intel Xeon), summing to 15 s.", "Together these used 3.7 vCPU-hours."]}}